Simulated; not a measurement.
{"formula": "Cs3AgPo", "space_group": "P6_3/m", "property": "plasma frequency and Fermi velocity", "method": {"name": "r²SCAN+rVV10", "program": "The DFT code and BoltzTraP2 26.3.1", "known_error": "In our tests on 28 metals, its plasma frequencies missed the measured ones by 13% in the median and were mostly too high, most of all in the magnets Fe and FeSn, at 1.7 and 2.6 times the measured."}, "notes": ["BoltzTraP2 interpolated the bands from 7786 irreducible k-points. The sums over the Fermi surface are at 300 K, without spin–orbit coupling. The plasma frequency is Drude's, unscreened. All electrons are taken to have one mean free path λ, which isn't calculated. Correlations that make electrons heavier are left out.", "The remaining notes are on the crystal's structure and ground state.", "Nearly all the compounds of Po from which the hull is built are copies of like elements' compounds, so a missing competing phase is likelier than usual."], "caution": "Some of these results are doubtful; see the notes after them.", "structure": {"cell": {"a": 10.083, "c": 5.563}, "sites": [["Cs", "6h", 0.3768, 0.079, 0.25], ["Ag", "2b", 0, 0, 0], ["Po", "2c", "1/3", "2/3", 0.25]], "relaxed_in": "r²SCAN+rVV10", "starting_structure": "a guess, made by putting other elements into another crystal's structure, with its cell estimated from like compounds, by learned potentials and a fit to DFT's volumes"}, "values": {"plasma_frequency_eV": 1.38, "rms_fermi_velocity_1e5_m_per_s": 3.58, "resistivity_times_mean_free_path_1e-16_ohm_m2": 106, "lowest_plasma_frequency_eV": 0.68, "highest_plasma_frequency_eV": 2.18, "resistivity_times_mean_free_path_along_best_axis_1e-16_ohm_m2": 46.7, "resistivity_times_mean_free_path_along_worst_axis_1e-16_ohm_m2": 285}, "ground_state": {"method": "r²SCAN+rVV10", "program": "dft", "energy_above_hull_meV_per_atom": 43, "magnetic_order": "none"}, "notes_on_the_results": {"notes": ["The plasma frequency is 0.68 eV in the ab plane and 2.18 along c, with a root mean square of 1.38. On their own k-mesh, these sums have 0.28 states per eV and atom at the Fermi level.", "The resistivity times λ is 285 × 10⁻¹⁶ Ω m² in the ab plane and 46.7 along c, with a harmonic mean of 106.", "In this method it has few carriers, whose number rests on a slight overlap of the bands, so these figures are only rough."]}, "run_times": {"this_property": ["r²SCAN+rVV10 single point with band energies, 18 runs (10 atoms, 112 k-points): from 20 s (bands at 25 k-points) to 5.4 min (bands at 1,557 k-points) on 16 vCPUs (Intel Xeon), summing to 42 min.", "BoltzTraP2, band interpolation and Boltzmann transport, 6 runs (10 atoms, 4 bands): from 2 s (25 irreducible k-points) to 46 s (2,736 irreducible k-points) on 4 vCPUs (AMD EPYC), summing to 60 s.", "BoltzTraP2, band interpolation and Boltzmann transport (10 atoms, 4 bands, 7,786 irreducible k-points): 4.3 min on 32 vCPUs (AMD EPYC).", "Together these used 14 vCPU-hours."]}}